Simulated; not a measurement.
{"material": "Pm-3m PdCu₃(100) on Pnnm FeP₂(101)", "family": "metals on semiconductors and insulators", "design": {"substrate": "FeP2", "film": "PdCu3", "fit": 1}, "method": "One abrupt interface between two stoichiometric slabs in vacuum, at 0 K, with the film strained to the substrate. Indices are on the axes of each space group's standard setting. Each crystal was relaxed beforehand in r²SCAN+rVV10 in VASP. The learned potential PET-MAD ranked its faces and endings, and with D3 chose the arrangement, and but for magnetic metals and some other magnets set the film's thinning and inner displacements and each slab's far face, which DFT holds as they are. r²SCAN+rVV10 in our DFT code (PAW, 480 eV, dipole correction) relaxed up to 6 Å on each side of the interface, and the same atoms of each slab alone, for up to three pairs of endings. The values are those of the pair with the highest work of separation less the cost of its two cuts, which is the potential's less what the bare slabs gain in DFT. Band edges are those of the unstrained bulk crystals in HSE06, plus any spin–orbit shift from r²SCAN in VASP, lined up by the atoms' potentials in each slab's middle, and followed to the interface along any field there.", "check_against_measurements": {"summary": "The barriers were compared with published measurements on 249 pairs, whatever face was measured and with a pair's two barriers related by its measured gap, and were 0.45 eV off for electrons and 0.53 for holes (root mean square), with the largest misses on wide gaps. Their differences between two substrates under one metal beat predicting none, though for electrons only narrowly without the gaps of over 5 eV, but those between two metals on one substrate didn't: they were 0.44 eV off against 0.38, though 70% of those measured at 0.2 eV or more had the right sign. The works were compared with those of 62 pairs, mostly from liquid drops on ceramics or glass and then raised by 28% (the median by which the solid metals' calculated surface energies exceed their liquids' measured surface tensions), and were 0.76 J/m² too high on average, most of all on nitrides, SiC and diamond, and their differences were worse than predicting none (1.04 against 0.54 J/m²). The dipole is unchecked. Where two metals' barriers were calculated to differ by 0.65 eV or more, the measured difference was typically a third of that, so a ranking of metals is the calculation's, and may not hold in real contacts. The 25 electron barriers that were calculated at 0.6 eV or less, with 1.5 eV or more for holes, were 0.5 eV too low on average. About a fifth of the library was added after this comparison: most of its magnets, ordered alloys and semimetals, every crystal of over 24 atoms, and those with Pr, Nd or a noble gas. Eleven electron barriers with those metals, seven of them Cr's, were then 0.77 eV off, or 0.43 without Cr on BN, which was 2.2 eV too low. Three more were stopped unfinished.", "properties": {"electron barrier": {"bar": "missed, with an error in a change of substrate of 0.63 eV, against a bar of 0.40 and 1.31 for predicting no change", "least_change_taken_as_resolved": "0.65 eV"}, "hole barrier": {"bar": "missed, with an error in a change of substrate of 0.80 eV, against a bar of 0.40 and 1.71 for predicting no change", "least_change_taken_as_resolved": "0.8 eV"}}, "failed": {"a barrier's change between two metals on one substrate": "an error of 0.44 eV, against a bar of 0.40 and 0.38 for predicting no change", "work of separation": "an error in a change of 1.04 J/m², against a bar of 0.45 and 0.54 for predicting no change"}}, "known_limit": "Against measurements of liquid metals on crystals with a gap, this method's works of separation did worse than predicting no change. They are those of ideal, clean faces, and can be many times the measured ones, above all on diamond, SiC and nitrides.", "warnings": ["Nothing tests how far the two crystals would react in time, or whether this interface could be grown. Other faces, endings or oxygen contents can give very different values."], "caution": "Some of these results are doubtful; see the notes after them.", "substrate": {"formula": "FeP2", "space_group": "Pnnm", "lattice_lengths_A": [4.918, 5.621, 2.711], "face": "(101)", "cells_in_the_ending": 1, "outer_planes_before_relaxing": "P₂, Fe₂ at 0.4 Å, P₂ at 0.8 Å, P₂ at 2.4 Å", "on_the_relaxed_bare_face": "each element's outermost atom lies at a depth of 0.0 Å for P and 0.3 Å for Fe", "hse06_gap_eV": 1.61, "r2scan_rvv10_gap_without_spin_orbit_coupling_eV": 0.68, "spin_orbit_coupling_included": false, "bare_ionisation_energy_eV": 5.75, "bare_electron_affinity_eV": 4.14}, "film": {"formula": "PdCu3", "space_group": "Pm-3m", "lattice_lengths_A": [3.665, 3.665, 3.665], "face": "(100)", "cells_in_the_ending": 1, "outer_planes_before_relaxing": "Cu₂, PdCu at 1.8 Å", "on_the_relaxed_bare_face": "each element's outermost atom lies at a depth of 0.0 Å for Cu and 1.8 Å for Pd", "note": "The lattice lengths are the unstrained crystal's, and the bare levels the strained film's.", "bare_work_function_eV": 4.77}, "fit": "5 cells of PdCu₃(100) on 2 of FeP₂(101), with [02-1] along [11-1], in 63.1 Å² and 200 atoms; the film is strained by −3.0% and −3.1% in the plane and +3.6% along its normal", "values": {"electron_barrier_eV": 0.88, "hole_barrier_eV": 0.73, "work_of_separation_J_per_m2": 3.17, "shortest_distance_across_A": 2.25, "interface_dipole_eV": -0.25}, "standard_errors": {}, "definitions": {"electron_barrier_eV": "The substrate's conduction edge less the Fermi level.", "hole_barrier_eV": "The Fermi level less the substrate's valence edge.", "work_of_separation_J_per_m2": "The energy to part the interface into two relaxed slabs, with the film still strained.", "shortest_distance_across_A": "The shortest distance between an atom of the substrate and one of the film.", "interface_dipole_eV": "How far joining raises the film's levels against the substrate's, from where a common vacuum level puts them."}, "search": ["the learned potential PET-MAD, with D3's dispersion, relaxed 32 placings of 2 pairs of endings, and has a work of separation of 3.36 J/m² for this one", "FeP₂ ends, before relaxing and in one cell of its face, in P₂, Fe₂ at 0.4 Å, P₂ at 0.8 Å, P₂ at 2.4 Å", "PdCu₃ ends, before relaxing and in one cell of its face, in Cu₂, PdCu at 1.8 Å"], "other_endings": ["in the same DFT with PdCu₃ ending in PdCu, Cu₂ at 1.8 Å, which ranks 0.11 J/m² behind: electron barrier 0.95 eV, hole barrier 0.67 eV, dipole −0.10 eV and work of separation 3.06 J/m², with a bare work function of 4.99 eV for PdCu₃ and Pd–P nearest across (its joined cell's furthest atom, of Cu, moved 0.23 Å; less sure, for states deep in a bare slab's gap)"], "bonding": "shortest distance across 2.25 Å (Cu–P, the film's atom first); contacts within 1.17 times their covalent radii and 0.7 Å of both atoms' shortest: Cu–P 25.3 per nm² at 2.25–2.67 Å, Cu–Fe 19.0 per nm² at 2.43–2.97 Å", "structure": {"cell_A": [[5.616, 5.621, 0.0], [-5.616, 5.621, 0.0], [0.0, 0.0, 50.4]], "symbols": "P P Fe Fe P P P P Fe Fe P P P P Fe Fe P P P P Fe Fe P P P P Fe Fe P P P P Fe Fe P P P P Fe Fe P P P P Fe Fe P P P P Fe Fe P P P P Fe Fe P P P P Fe Fe P P P P Fe Fe P P P P Fe Fe P P P P Fe Fe P P P P Fe Fe P P P P Fe Fe P P P P Fe Fe P P P P Fe Fe P P P P Fe Fe P P P P Fe Fe P P Pd Cu Cu Cu Pd Cu Cu Cu Pd Cu Cu Cu Pd Cu Cu Cu Pd Cu Cu Cu Pd Cu Cu Cu Pd Cu Cu Cu Pd Cu Cu Cu Pd Cu Cu Cu Pd Cu Cu Cu Pd Cu Cu Cu Pd Cu Cu Cu Pd Cu Cu Cu Pd Cu Cu Cu Pd Cu Cu Cu Pd Cu Cu Cu Pd Cu Cu Cu Pd Cu Cu Cu Pd Cu Cu Cu Pd Cu Cu Cu", "substrate_atoms": 120, "positions_from_the_learned_potential_A": [[-0.22, 9.22, 6.74], [2.59, 4.85, 6.74], [-5.03, 5.57, 7.08], [-2.22, 8.49, 7.09], [1.34, 2.06, 7.23], [-1.47, 6.38, 7.22], [-1.5, 9.16, 8.98], [1.31, 4.9, 8.98], [-0.78, 5.63, 9.39], [2.03, 2.8, 9.39], [-0.02, 7.69, 9.77], [-2.82, 6.37, 9.77], [2.81, 3.55, 11.33], [-0.0, 10.51, 11.33], [-2.07, 5.62, 11.73], [0.74, 2.81, 11.73], [-1.34, 7.7, 12.14], [-4.14, 6.36, 12.14], [1.5, 3.55, 13.7], [4.31, 4.89, 13.7], [-3.38, 5.62, 14.11], [-0.57, 8.43, 14.11], [-2.64, 7.7, 14.51], [0.16, 0.73, 14.51], [0.19, 3.55, 16.08], [3.0, 4.89, 16.08], [-4.69, 5.62, 16.48], [-1.88, 8.43, 16.48], [1.66, 2.08, 16.89], [-1.15, 6.36, 16.89], [-1.12, 9.17, 18.45], [1.69, 4.89, 18.45], [-0.38, 5.62, 18.86], [2.43, 2.81, 18.86], [0.35, 2.08, 19.26], [-2.45, 6.36, 19.26], [3.19, 3.55, 20.82], [0.38, 4.89, 20.82], [-1.69, 5.62, 21.23], [1.12, 2.81, 21.23], [-0.95, 7.7, 21.63], [-3.76, 6.36, 21.63], [1.88, 3.55, 23.2], [4.69, 4.89, 23.2], [-3.0, 5.62, 23.6], [-0.19, 8.43, 23.6], [-2.26, 7.7, 24.01], [0.55, 0.73, 24.01], [0.58, 3.54, 25.56], [3.39, 4.88, 25.55], [-4.29, 5.61, 25.95], [-1.47, 8.43, 25.95], [2.07, 2.09, 26.36], [-0.73, 6.34, 26.35], [-0.78, 9.18, 28.03], [2.03, 4.87, 28.02], [5.58, 5.61, 28.27], [2.78, 2.8, 28.28], [0.73, 2.05, 28.74], [-2.07, 6.38, 28.62], [-0.22, 3.59, 6.74], [-3.03, 4.85, 6.74], [0.58, 5.57, 7.08], [-2.22, 2.87, 7.09], [1.34, 7.68, 7.23], [4.14, 6.38, 7.22], [-1.5, 3.54, 8.98], [-4.31, 4.9, 8.98], [4.84, 5.63, 9.39], [2.03, 8.43, 9.39], [-0.02, 2.06, 9.77], [2.79, 6.37, 9.77], [-2.81, 3.55, 11.33], [-0.0, 4.89, 11.33], [3.54, 5.62, 11.73], [0.74, 8.43, 11.73], [-1.34, 2.08, 12.14], [1.47, 6.36, 12.14], [1.5, 9.17, 13.7], [-1.31, 4.89, 13.7], [2.24, 5.62, 14.11], [-0.57, 2.81, 14.11], [2.97, 7.7, 14.51], [0.16, 6.36, 14.51], [0.19, 9.17, 16.08], [-2.62, 4.89, 16.08], [0.93, 5.62, 16.48], [-1.88, 2.81, 16.48], [1.66, 7.7, 16.89], [4.47, 6.36, 16.89], [-1.12, 3.55, 18.45], [-3.93, 4.89, 18.45], [5.23, 5.62, 18.86], [2.43, 8.43, 18.86], [0.35, 7.7, 19.26], [3.16, 6.36, 19.26], [-2.43, 3.55, 20.82], [0.38, 10.51, 20.82], [3.93, 5.62, 21.23], [1.12, 8.43, 21.23], [-0.95, 2.08, 21.63], [1.85, 6.36, 21.63], [1.88, 9.17, 23.2], [-0.93, 4.89, 23.2], [2.62, 5.62, 23.6], [-0.19, 2.81, 23.6], [3.36, 7.7, 24.01], [0.55, 6.35, 24.0], [0.58, 9.17, 25.56], [-2.22, 4.88, 25.55], [1.33, 5.61, 25.94], [-1.47, 2.81, 25.96], [2.07, 7.71, 26.37], [4.88, 6.34, 26.36], [-0.78, 3.57, 28.03], [-3.58, 4.87, 28.03], [-0.03, 5.62, 28.26], [2.79, 8.43, 28.3], [0.73, 7.67, 28.72], [3.53, 6.38, 28.61], [0.82, 2.31, 43.66], [-3.67, 5.69, 43.48], [-3.11, 7.37, 41.74], [0.26, 0.63, 41.74], [0.82, 2.31, 39.85], [-3.67, 5.69, 39.84], [-3.11, 7.37, 37.98], [0.26, 0.63, 37.98], [0.82, 2.31, 36.08], [-3.67, 5.69, 36.08], [-3.12, 7.38, 34.21], [0.26, 0.63, 34.19], [0.81, 2.37, 32.33], [-3.68, 5.69, 32.34], [-3.12, 7.37, 30.5], [0.24, 0.66, 30.57], [-1.43, 6.81, 43.66], [-0.3, 4.56, 43.48], [0.26, 6.25, 41.74], [-1.99, 5.12, 41.74], [-1.42, 6.81, 39.85], [-0.3, 4.56, 39.84], [0.26, 6.25, 37.98], [-1.98, 5.12, 37.98], [-1.42, 6.81, 36.08], [-0.3, 4.56, 36.08], [0.26, 6.24, 34.21], [-2.0, 5.12, 34.21], [-1.44, 6.82, 32.37], [-0.31, 4.57, 32.34], [0.25, 6.28, 30.56], [-1.94, 5.09, 30.45], [-0.3, 10.18, 43.66], [0.82, 7.93, 43.48], [1.38, 9.62, 41.74], [-0.86, 8.5, 41.74], [-0.3, 10.18, 39.85], [0.82, 7.93, 39.84], [1.38, 9.62, 37.98], [-0.86, 8.5, 37.98], [-0.3, 10.18, 36.08], [0.82, 7.93, 36.08], [1.39, 9.62, 34.21], [-0.86, 8.49, 34.21], [-0.27, 10.15, 32.32], [0.83, 7.92, 32.36], [1.38, 9.65, 30.24], [-0.91, 8.5, 30.36], [-2.55, 3.44, 43.66], [4.19, 6.81, 43.48], [-0.86, 2.88, 41.74], [2.51, 7.37, 41.74], [-2.55, 3.44, 39.85], [4.19, 6.81, 39.84], [-0.86, 2.87, 37.98], [2.51, 7.37, 37.98], [-2.55, 3.44, 36.08], [4.19, 6.81, 36.08], [-0.87, 2.89, 34.2], [2.51, 7.37, 34.2], [-2.56, 3.45, 32.31], [4.19, 6.81, 32.37], [-0.9, 2.89, 30.37], [2.51, 7.35, 30.5], [1.94, 5.69, 43.66], [3.07, 3.44, 43.48], [3.63, 5.12, 41.74], [1.38, 4.0, 41.74], [1.95, 5.69, 39.85], [3.07, 3.44, 39.84], [3.63, 5.12, 37.98], [1.38, 4.0, 37.98], [1.95, 5.69, 36.08], [3.07, 3.44, 36.08], [3.64, 5.11, 34.21], [1.39, 4.0, 34.22], [1.96, 5.64, 32.33], [3.08, 3.44, 32.31], [3.68, 5.07, 30.44], [1.37, 4.04, 30.24]], "relaxed_positions_A": [[-0.22, 9.22, 6.74], [2.59, 4.85, 6.74], [-5.03, 5.57, 7.08], [-2.22, 8.49, 7.09], [1.34, 2.06, 7.23], [-1.47, 6.38, 7.22], [-1.5, 9.16, 8.98], [1.31, 4.9, 8.98], [-0.78, 5.63, 9.39], [2.03, 2.8, 9.39], [-0.02, 7.69, 9.77], [-2.82, 6.37, 9.77], [2.81, 3.55, 11.33], [-0.0, 10.51, 11.33], [-2.07, 5.62, 11.73], [0.74, 2.81, 11.73], [-1.34, 7.7, 12.14], [-4.14, 6.36, 12.14], [1.5, 3.55, 13.7], [4.31, 4.89, 13.7], [-3.38, 5.62, 14.11], [-0.57, 8.43, 14.11], [-2.64, 7.7, 14.51], [0.16, 0.73, 14.51], [0.19, 3.55, 16.08], [3.0, 4.89, 16.08], [-4.69, 5.62, 16.48], [-1.88, 8.43, 16.48], [1.66, 2.08, 16.89], [-1.15, 6.36, 16.89], [-1.12, 9.17, 18.45], [1.69, 4.89, 18.45], [-0.38, 5.62, 18.86], [2.43, 2.81, 18.86], [0.35, 2.08, 19.26], [-2.45, 6.36, 19.26], [3.19, 3.55, 20.82], [0.38, 4.89, 20.82], [-1.69, 5.62, 21.23], [1.12, 2.81, 21.23], [-0.95, 7.7, 21.63], [-3.76, 6.36, 21.63], [1.88, 3.55, 23.2], [4.69, 4.89, 23.2], [-3.0, 5.62, 23.6], [-0.19, 8.43, 23.6], [-2.26, 7.7, 24.01], [0.55, 0.73, 24.01], [0.57, 3.55, 25.57], [3.38, 4.88, 25.57], [-4.31, 5.61, 25.99], [-1.49, 8.43, 25.98], [2.05, 2.07, 26.36], [-0.76, 6.36, 26.34], [-0.83, 9.18, 28.03], [1.97, 4.86, 28.02], [5.53, 5.61, 28.33], [2.74, 2.79, 28.3], [0.7, 2.06, 28.79], [-2.12, 6.37, 28.64], [-0.22, 3.59, 6.74], [-3.03, 4.85, 6.74], [0.58, 5.57, 7.08], [-2.22, 2.87, 7.09], [1.34, 7.68, 7.23], [4.14, 6.38, 7.22], [-1.5, 3.54, 8.98], [-4.31, 4.9, 8.98], [4.84, 5.63, 9.39], [2.03, 8.43, 9.39], [-0.02, 2.06, 9.77], [2.79, 6.37, 9.77], [-2.81, 3.55, 11.33], [-0.0, 4.89, 11.33], [3.54, 5.62, 11.73], [0.74, 8.43, 11.73], [-1.34, 2.08, 12.14], [1.47, 6.36, 12.14], [1.5, 9.17, 13.7], [-1.31, 4.89, 13.7], [2.24, 5.62, 14.11], [-0.57, 2.81, 14.11], [2.97, 7.7, 14.51], [0.16, 6.36, 14.51], [0.19, 9.17, 16.08], [-2.62, 4.89, 16.08], [0.93, 5.62, 16.48], [-1.88, 2.81, 16.48], [1.66, 7.7, 16.89], [4.47, 6.36, 16.89], [-1.12, 3.55, 18.45], [-3.93, 4.89, 18.45], [5.23, 5.62, 18.86], [2.43, 8.43, 18.86], [0.35, 7.7, 19.26], [3.16, 6.36, 19.26], [-2.43, 3.55, 20.82], [0.38, 10.51, 20.82], [3.93, 5.62, 21.23], [1.12, 8.43, 21.23], [-0.95, 2.08, 21.63], [1.85, 6.36, 21.63], [1.88, 9.17, 23.2], [-0.93, 4.89, 23.2], [2.62, 5.62, 23.6], [-0.19, 2.81, 23.6], [3.36, 7.7, 24.01], [0.55, 6.35, 24.0], [0.57, 9.17, 25.57], [-2.24, 4.88, 25.57], [1.3, 5.61, 25.97], [-1.49, 2.81, 25.99], [2.05, 7.69, 26.36], [4.86, 6.35, 26.37], [-0.83, 3.57, 28.04], [-3.64, 4.86, 28.05], [-0.08, 5.64, 28.29], [2.74, 8.41, 28.33], [0.7, 7.67, 28.72], [3.48, 6.36, 28.65], [0.87, 2.35, 43.75], [-3.63, 5.72, 43.58], [-3.07, 7.41, 41.83], [0.3, 0.66, 41.83], [0.87, 2.35, 39.95], [-3.63, 5.72, 39.94], [-3.06, 7.41, 38.07], [0.31, 0.66, 38.07], [0.87, 2.35, 36.18], [-3.62, 5.72, 36.18], [-3.08, 7.42, 34.28], [0.31, 0.66, 34.27], [0.85, 2.41, 32.38], [-3.62, 5.72, 32.4], [-3.09, 7.38, 30.55], [0.3, 0.68, 30.62], [-1.38, 6.84, 43.75], [-0.26, 4.6, 43.58], [0.3, 6.28, 41.83], [-1.94, 5.16, 41.83], [-1.38, 6.84, 39.95], [-0.26, 4.6, 39.94], [0.31, 6.28, 38.07], [-1.94, 5.16, 38.07], [-1.38, 6.84, 36.18], [-0.26, 4.59, 36.18], [0.31, 6.27, 34.28], [-1.95, 5.16, 34.28], [-1.39, 6.86, 32.41], [-0.25, 4.61, 32.38], [0.31, 6.33, 30.6], [-1.87, 5.11, 30.5], [-0.26, 10.22, 43.75], [0.87, 7.97, 43.58], [1.43, 9.66, 41.83], [-0.82, 8.53, 41.83], [-0.25, 10.22, 39.95], [0.87, 7.97, 39.94], [1.43, 9.65, 38.07], [-0.82, 8.53, 38.07], [-0.26, 10.22, 36.18], [0.87, 7.97, 36.18], [1.44, 9.65, 34.29], [-0.81, 8.53, 34.29], [-0.22, 10.18, 32.38], [0.87, 7.96, 32.41], [1.44, 9.68, 30.32], [-0.86, 8.57, 30.41], [-2.5, 3.47, 43.75], [4.24, 6.84, 43.58], [-0.82, 2.91, 41.83], [2.55, 7.41, 41.83], [-2.5, 3.47, 39.95], [4.24, 6.84, 39.94], [-0.82, 2.91, 38.07], [2.55, 7.41, 38.07], [-2.5, 3.47, 36.18], [4.24, 6.84, 36.18], [-0.83, 2.92, 34.28], [2.55, 7.4, 34.28], [-2.51, 3.48, 32.36], [4.24, 6.84, 32.44], [-0.86, 2.91, 30.42], [2.55, 7.38, 30.56], [1.99, 5.72, 43.75], [3.11, 3.47, 43.58], [3.67, 5.16, 41.83], [1.43, 4.03, 41.83], [1.99, 5.72, 39.95], [3.11, 3.47, 39.94], [3.68, 5.16, 38.07], [1.43, 4.03, 38.07], [1.99, 5.72, 36.18], [3.11, 3.47, 36.18], [3.69, 5.14, 34.28], [1.43, 4.04, 34.3], [2.01, 5.68, 32.39], [3.12, 3.47, 32.36], [3.74, 5.14, 30.53], [1.43, 4.07, 30.32]], "largest_force_eV_per_A": 0.058}, "notes_on_the_results": {"warnings": ["Alone, the slab of FeP₂ has states deep in its gap, as a face that isn't fully reconstructed does. Its bare levels, the dipole and the work may therefore be far from a real surface's, and so may the line-up where the crystals hardly bond."]}, "run_times": ["structure search with the learned potential PET-MAD and D3 (200 atoms): 345 s on 16 vCPUs (AMD EPYC).", "r²SCAN+rVV10 potentials and edges of a bulk crystal in our DFT code (6 atoms): 7 s on 16 vCPUs (AMD EPYC).", "HSE06 band edges of a bulk crystal in our DFT code (6 atoms): 6 s on 16 vCPUs (AMD EPYC).", "r²SCAN+rVV10 relaxation of a slab in our DFT code, 5 runs (80 to 200 atoms): 71 to 997 s each on 16 vCPUs (Intel Xeon).", "r²SCAN+rVV10 single point of a slab in our DFT code, 5 runs (80 to 200 atoms): 124 to 970 s each on 16 vCPUs (Intel Xeon)."]}